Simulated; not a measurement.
{"material": "Cmcm InI(010) on Pm-3m Ca₃PN(100)", "family": "junctions of semiconductors and insulators", "design": {"substrate": "Ca3PN", "film": "InI", "fit": 1}, "method": "One abrupt interface between two stoichiometric slabs in vacuum, at 0 K, with the film strained to the substrate. Indices are on the axes of each space group's standard setting. Each crystal was relaxed beforehand in r²SCAN+rVV10 in VASP. The learned potential PET-MAD ranked its faces and endings, and with D3 chose the arrangement, and but for magnetic metals and some other magnets set the film's thinning and inner displacements and each slab's far face, which DFT holds as they are. r²SCAN+rVV10 in our DFT code (PAW, 480 eV, dipole correction) relaxed up to 6 Å on each side of the interface, and the same atoms of each slab alone, for up to three pairs of endings. The values are those of the pair with the highest work of separation less the cost of its two cuts, which is the potential's less what the bare slabs gain in DFT. Band edges are those of the unstrained bulk crystals in HSE06, plus any spin–orbit shift from r²SCAN in VASP, lined up by the atoms' potentials in each slab's middle, and followed to the interface along any field there.", "check_against_measurements": {"summary": "The valence offsets were compared with published measurements on 103 pairs, whatever face was measured, and the conduction offsets on 40, many of them derived from measured gaps. They were 0.91 and 0.93 eV off (root mean square). Half of the valence offsets were within 0.38 eV, but 19 missed by over 1 eV, and the worst by 3.9 eV. Sorted afterwards, those with a face that is said to be made neutral by a partly filled plane, or with a warning of a field, did no better than predicting no change, and those with a gap of over 6 eV were about 1.2 eV off. The work and the dipole are unchecked. About a fifth of the library was added after this comparison: most of its magnets, ordered alloys and semimetals, every crystal of over 24 atoms, and those with Pr, Nd or a noble gas.", "properties": {"valence offset": {"bar": "missed, with a mean error in a change of 0.92 eV, against a bar of 0.35 and 1.76 for predicting no change", "least_change_taken_as_resolved": "0.95 eV"}, "conduction offset": {"bar": "missed, with a mean error in a change of 0.70 eV, against a bar of 0.35 and 1.42 for predicting no change", "least_change_taken_as_resolved": "0.95 eV"}}}, "known_limit": "Our DFT code often warns that a k-mesh, which is shifted off Γ, lacks the crystal's symmetry. For 107 bulk crystals with that warning, the HSE06 gaps were within 0.1 eV of VASP's. Its effect on the slabs is untested.", "warnings": ["Nothing tests how far the two crystals would react in time, or whether this interface could be grown. Other faces, endings or oxygen contents can give very different values."], "caution": "Some of these results are doubtful; see the notes after them.", "substrate": {"formula": "Ca3PN", "space_group": "Pm-3m", "lattice_lengths_A": [4.697, 4.697, 4.697], "face": "(100)", "cells_in_the_ending": 2, "outer_planes_before_relaxing": "Ca₂N, Ca₂P₂ at 2.3 Å", "on_the_relaxed_bare_face": "each element's outermost atom lies at a depth of 0.0 Å for Ca, 0.1 Å for N and 2.3 Å for P", "hse06_gap_eV": 1.62, "r2scan_rvv10_gap_without_spin_orbit_coupling_eV": 1.11, "spin_orbit_coupling_included": false, "bare_ionisation_energy_eV": 2.81, "bare_electron_affinity_eV": 1.19}, "film": {"formula": "InI", "space_group": "Cmcm", "lattice_lengths_A": [4.852, 12.628, 4.711], "face": "(010)", "cells_in_the_ending": 1, "outer_planes_before_relaxing": "In, I at 0.6 Å", "on_the_relaxed_bare_face": "each element's outermost atom lies at a depth of 0.0 Å for In and 0.6 Å for I", "note": "The lattice lengths are the unstrained crystal's, and the bare levels the strained film's.", "hse06_gap_eV": 1.42, "r2scan_rvv10_gap_without_spin_orbit_coupling_eV": 1.26, "spin_orbit_coupling_included": true, "bare_ionisation_energy_eV": 4.61, "bare_electron_affinity_eV": 3.2}, "fit": "2 cells of InI(010) on 2 of Ca₃PN(100), with [001] along [001], in 44.1 Å² and 82 atoms; the film is strained by −0.3% and −3.2% in the plane and +1.4% along its normal", "values": {"valence_offset_eV": -0.51, "conduction_offset_eV": -0.72, "work_of_separation_J_per_m2": 0.96, "shortest_distance_across_A": 2.15, "interface_dipole_eV": 1.29, "alignment": "staggered (type II), with the lower conduction edge in InI and the higher valence edge in Ca₃PN"}, "standard_errors": {}, "definitions": {"valence_offset_eV": "The film's valence edge less the substrate's.", "conduction_offset_eV": "The film's conduction edge less the substrate's.", "work_of_separation_J_per_m2": "The energy to part the interface into two relaxed slabs, with the film still strained.", "shortest_distance_across_A": "The shortest distance between an atom of the substrate and one of the film.", "interface_dipole_eV": "How far joining raises the film's levels against the substrate's, from where a common vacuum level puts them."}, "search": ["the learned potential PET-MAD, with D3's dispersion, relaxed 32 placings of 2 pairs of endings, and has a work of separation of 1.01 J/m² for this one", "Ca₃PN(100) is made neutral by a partly filled outer plane, and ends, before relaxing and in 2 cells of its face, in Ca₂N, Ca₂P₂ at 2.3 Å", "InI ends, before relaxing and in one cell of its face, in In, I at 0.6 Å"], "other_endings": [], "bonding": "shortest distance across 2.15 Å (In–N, the film's atom first); contacts within 1.17 times their covalent radii and 0.7 Å of both atoms' shortest: In–N 2.3 per nm² at 2.15 Å, I–Ca 6.8 per nm² at 3.16–3.20 Å, In–Ca 2.3 per nm² at 3.59 Å", "structure": {"cell_A": [[0.0, 4.697, 0.0], [-9.395, 0.0, 0.0], [0.0, 0.0, 64.0]], "symbols": "Ca Ca N Ca P Ca P Ca Ca N Ca Ca N Ca P Ca P Ca Ca N Ca Ca N Ca P Ca P Ca Ca N Ca Ca N Ca P Ca P Ca Ca N Ca Ca N Ca P Ca P Ca Ca N In I I In In I I In In I I In In I I In In I I In In I I In In I I In In I I In", "substrate_atoms": 50, "positions_from_the_learned_potential_A": [[-0.34, 2.35, 8.06], [-3.04, 4.7, 7.59], [-2.44, 2.34, 7.69], [-3.01, 2.35, 9.88], [-9.22, 0.0, 9.86], [-6.71, 2.35, 9.88], [-4.73, 4.69, 10.16], [-0.01, 2.35, 11.97], [-2.28, 4.69, 12.15], [-2.36, 2.35, 12.19], [-4.7, 2.34, 12.45], [-7.08, 4.7, 12.17], [-7.02, 2.35, 12.14], [-2.35, 2.35, 14.52], [0.0, 0.0, 14.52], [-7.05, 2.35, 14.52], [-4.7, 0.0, 14.52], [0.0, 2.35, 16.87], [-2.35, 0.0, 16.87], [-2.35, 2.35, 16.87], [-4.7, 2.35, 16.87], [-7.05, 0.0, 16.87], [-7.05, 2.35, 16.87], [-2.35, 2.35, 19.22], [0.0, 0.0, 19.22], [-7.05, 2.35, 19.22], [-4.7, 0.0, 19.22], [0.0, 2.35, 21.57], [-2.35, 0.0, 21.57], [-2.35, 2.35, 21.57], [-4.7, 2.35, 21.57], [-7.05, 0.0, 21.57], [-7.05, 2.35, 21.57], [-2.35, 2.35, 23.92], [0.0, 0.0, 23.92], [-7.05, 2.35, 23.92], [-4.7, 0.0, 23.92], [-9.39, 2.35, 26.0], [-2.42, 4.7, 26.32], [-2.32, 2.35, 26.34], [-4.7, 2.34, 26.47], [-6.97, 4.7, 26.25], [-7.07, 2.35, 26.24], [-1.87, 2.34, 28.63], [-9.38, 0.0, 28.29], [-7.49, 2.35, 28.54], [-4.78, 0.0, 28.44], [-4.92, 2.35, 30.4], [-7.83, 0.0, 30.8], [-7.14, 2.34, 30.91], [-4.02, 4.54, 56.41], [-6.37, 2.2, 55.75], [-8.71, 4.54, 53.17], [-6.38, 2.19, 52.51], [-6.36, 4.54, 50.02], [-4.01, 2.19, 49.38], [-6.36, 4.54, 46.77], [-8.71, 2.19, 46.13], [-4.01, 4.54, 43.62], [-6.36, 2.19, 42.97], [-8.71, 4.54, 40.37], [-6.36, 2.19, 39.73], [-6.06, 3.93, 35.67], [-3.01, 2.26, 35.26], [-4.48, 0.01, 32.48], [-6.97, 2.36, 33.08], [-8.72, 4.54, 56.41], [-1.68, 2.2, 55.75], [-4.02, 4.54, 53.17], [-1.68, 2.19, 52.51], [-1.66, 4.54, 50.02], [-8.71, 2.19, 49.38], [-1.66, 4.54, 46.77], [-4.01, 2.19, 46.13], [-8.71, 4.54, 43.62], [-1.67, 2.19, 42.97], [-4.01, 4.54, 40.37], [-1.66, 2.19, 39.73], [-1.37, 4.47, 37.27], [-8.5, 2.13, 36.83], [-0.1, 0.0, 33.45], [-1.96, 2.34, 32.37]], "relaxed_positions_A": [[-0.34, 2.35, 8.06], [-3.04, 4.7, 7.59], [-2.44, 2.34, 7.69], [-3.01, 2.35, 9.88], [-9.22, 0.0, 9.86], [-6.71, 2.35, 9.88], [-4.73, 4.69, 10.16], [-0.01, 2.35, 11.97], [-2.28, 4.69, 12.15], [-2.36, 2.35, 12.19], [-4.7, 2.34, 12.45], [-7.08, 4.7, 12.17], [-7.02, 2.35, 12.14], [-2.35, 2.35, 14.52], [0.0, 0.0, 14.52], [-7.05, 2.35, 14.52], [-4.7, 0.0, 14.52], [0.0, 2.35, 16.87], [-2.35, 0.0, 16.87], [-2.35, 2.35, 16.87], [-4.7, 2.35, 16.87], [-7.05, 0.0, 16.87], [-7.05, 2.35, 16.87], [-2.35, 2.35, 19.22], [0.0, 0.0, 19.22], [-7.05, 2.35, 19.22], [-4.7, 0.0, 19.22], [0.0, 2.35, 21.57], [-2.35, 0.0, 21.57], [-2.35, 2.35, 21.57], [-4.7, 2.35, 21.57], [-7.05, 0.0, 21.57], [-7.05, 2.35, 21.57], [-2.35, 2.35, 23.92], [0.0, 0.0, 23.92], [-7.05, 2.35, 23.92], [-4.7, 0.0, 23.92], [-9.4, 2.35, 26.01], [-2.42, 4.7, 26.32], [-2.32, 2.35, 26.36], [-4.71, 2.35, 26.47], [-6.99, 4.7, 26.25], [-7.08, 2.35, 26.26], [-1.89, 2.35, 28.62], [-9.39, 0.0, 28.3], [-7.5, 2.35, 28.54], [-4.8, 0.0, 28.48], [-4.91, 2.36, 30.42], [-7.8, 0.01, 30.78], [-7.13, 2.35, 30.95], [-3.96, 4.51, 56.39], [-6.31, 2.17, 55.73], [-8.65, 4.52, 53.15], [-6.31, 2.16, 52.49], [-6.29, 4.51, 50.0], [-3.95, 2.17, 49.36], [-6.29, 4.51, 46.75], [-8.64, 2.17, 46.11], [-3.94, 4.51, 43.6], [-6.3, 2.17, 42.95], [-8.64, 4.51, 40.35], [-6.29, 2.17, 39.71], [-6.08, 3.89, 35.7], [-3.01, 2.27, 35.35], [-4.48, 0.02, 32.53], [-6.95, 2.38, 33.09], [-8.66, 4.51, 56.39], [-1.61, 2.17, 55.73], [-3.95, 4.52, 53.15], [-1.61, 2.16, 52.49], [-1.6, 4.51, 50.0], [-8.64, 2.17, 49.36], [-1.6, 4.51, 46.75], [-3.94, 2.17, 46.11], [-8.64, 4.51, 43.6], [-1.6, 2.17, 42.95], [-3.94, 4.51, 40.35], [-1.59, 2.17, 39.71], [-1.33, 4.45, 37.29], [-8.47, 2.11, 36.84], [-0.04, 0.01, 33.49], [-1.97, 2.35, 32.46]], "largest_force_eV_per_A": 0.073}, "notes_on_the_results": {"warnings": ["Ca₃PN's bare levels, and so the dipole, are those of its partly filled plane, and may be far from a real surface's. So may the line-up, where the crystals hardly bond.", "The joined cell has rearranged, moving an atom of I in InI by 2.3 Å, and another search could end elsewhere."]}, "run_times": ["structure search with the learned potential PET-MAD and D3 (82 atoms): 169 s on 16 vCPUs (AMD EPYC).", "r²SCAN+rVV10 potentials and edges of a bulk crystal in our DFT code, 2 runs (4 to 5 atoms): 4 s each on 16 vCPUs (AMD EPYC).", "HSE06 band edges of a bulk crystal in our DFT code, 2 runs (4 to 5 atoms): 7 to 8 s each on 16 vCPUs (AMD EPYC).", "r²SCAN+rVV10 relaxation of a slab in our DFT code, 3 runs (32 to 82 atoms): 19 to 507 s each on 16 vCPUs (AMD EPYC).", "r²SCAN+rVV10 single point of a slab in our DFT code, 3 runs (32 to 82 atoms): 15 to 237 s each on 16 vCPUs (AMD EPYC)."]}